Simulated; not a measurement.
{"series": "Competing phases: a (100) superlattice of rutile TiO₂ and SnO₂, stress-free", "what_changes": "the number of planes of each", "about": "These values are gathered from the members' own records, and the series may have further members that aren't given here. A pair of members is compared in the methods that have both. The methods disagree on it if two put it in opposite orders, each by more than any stated margin, and it's otherwise too close to tell if one is within that margin. Signs are counted likewise. A percentage is null where the mean size is within the margin. Agreement between methods doesn't show that they're right.", "quantities": [{"quantity": "its energy over the compounds into which it could split, in meV per formula unit", "methods_and_checks": ["DFT in VASP at 0 K, in small ordered cells, from structures that the learned potential PET-MAD proposed. Each functional has its own relaxations, but for HSE06, which is on the r²SCAN+rVV10 structures. For such cells it has no check against measurements."], "members": [{"member": "7 and 1", "r²SCAN+rVV10": 29.0, "PBEsol": 30.6, "LDA": 32.1, "HSE06": 29.9}, {"member": "5 and 1", "r²SCAN+rVV10": 36.5, "PBEsol": 38.2, "LDA": 40.4, "HSE06": 37.4}, {"member": "3 and 1", "r²SCAN+rVV10": 47.7, "PBEsol": 49.1, "LDA": 52.9, "HSE06": 47.3}, {"member": "2 and 1", "r²SCAN+rVV10": 54.1, "PBEsol": 54.9, "LDA": 60.1, "HSE06": 53.6}, {"member": "1 and 1", "r²SCAN+rVV10": 53.4, "PBEsol": 52.7, "LDA": 59.0, "HSE06": 51.0}, {"member": "2 and 2", "r²SCAN+rVV10": 64.3, "PBEsol": 65.8, "LDA": 73.6, "HSE06": 62.5}, {"member": "3 and 3", "r²SCAN+rVV10": 67.8, "PBEsol": 69.8, "LDA": 78.1, "HSE06": 67.0}, {"member": "1 and 3", "r²SCAN+rVV10": 42.6, "PBEsol": 43.1, "LDA": 49.0, "HSE06": 41.2}], "agreement": {"margin": 1.5, "all methods": {"on_each_member's_sign": {"agree": 8, "disagree": 0}, "on_each_pair's_order": {"agree": 27, "disagree": 0, "too_close_to_tell": 1}}, "PBEsol against r²SCAN+rVV10": {"on_each_member's_sign": {"agree": 8, "disagree": 0}, "on_each_pair's_order": {"agree": 27, "disagree": 0, "too_close_to_tell": 1}, "mean_difference": 1.1, "mean_absolute_difference_as_percent_of_the_mean_size": 2.6, "mean_absolute_difference_in_changes_between_members_as_percent_of_their_mean_size": 6.1}, "LDA against r²SCAN+rVV10": {"on_each_member's_sign": {"agree": 8, "disagree": 0}, "on_each_pair's_order": {"agree": 27, "disagree": 0, "too_close_to_tell": 1}, "mean_difference": 6.22, "mean_absolute_difference_as_percent_of_the_mean_size": 12.6, "mean_absolute_difference_in_changes_between_members_as_percent_of_their_mean_size": 18.1}, "HSE06 against r²SCAN+rVV10": {"on_each_member's_sign": {"agree": 8, "disagree": 0}, "on_each_pair's_order": {"agree": 27, "disagree": 0, "too_close_to_tell": 1}, "mean_difference": -0.688, "mean_absolute_difference_as_percent_of_the_mean_size": 2.3, "mean_absolute_difference_in_changes_between_members_as_percent_of_their_mean_size": 8.9}}}]}